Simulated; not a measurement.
{"formula": "Ce4PaO10", "space_group": "I4/mmm", "property": "orbital make-up of the electronic states", "method": {"name": "r²SCAN, with Löwdin's projections of the states", "program": "our DFT code", "known_error": "In our tests on 61 crystals, our DFT code and VASP agreed within 0.05 eV on a centre and 1 point on a share nine times in ten, but another choice of orbitals often changes a share by 10 to 60% of itself, and typically moves a centre by 0.1 eV, or by 0.3 for an early metal's d and 0.7 for a metal's p."}, "notes": ["Our DFT code projects the states on free atoms' orbitals, made orthogonal by Löwdin's method, and our own script averages over energy, so counts and shares are approximate.", "A shell's centre is the mean energy of the middle 80% of its filled states, over all its element's atoms, and its marks are the means around their 10% and 90% points. Its count includes its share of the bonds, so a formally empty shell has one too.", "What a shell has below the lowest energy that is counted, as in the 2s bands of N, O and F, is left out, so its count can be short.", "Energies are from the Fermi level, and states are counted down to −12 eV. A shell may have gaps between its marks, so its centre is a mean and needn't be a level. Weight in a distant band can pull a mark far out, and the centre too.", "In reality the 5f states of Pa are much changed by spin–orbit coupling and by correlation, which are left out, so their figures are only a rough guide.", "Densities of states are of both spins, and are converged to about 5%, except beside narrow peaks and in dips. Those at the Fermi level are averaged over about 0.1 eV, so beside a steep edge they take in its tail.", "Most metals' empty p shells aren't projected on, so their neighbours' counts and shares take in part of that weight.", "The d shells of Ce and Pa are wide enough to take in part of the neighbours' states, so their weight in the filled states and at the Fermi level can be too high.", "These states are calculated without spin–orbit coupling, which would split Ce 4f.", "The remaining notes are on the crystal's structure and ground state.", "Few compounds of Pa have been made, so a missing competing phase is likelier than usual.", "r²SCAN leaves the 4f electron of trivalent Ce at the Fermi level, which can make an insulator a metal. A partly filled 4f shell has several states in r²SCAN, and a calculation can end in one that is up to 0.1 eV per atom above the lowest.", "Without a U, r²SCAN can turn an insulating oxide or halide with moments into a metal.", "r²SCAN can give a metal moments that are too large, or that the real one lacks, and can choose the wrong order."], "caution": "The crystal's structure or ground state is in some doubt; see the notes after the results.", "structure": {"cell": {"a": 3.848, "c": 27.384}, "sites": [["Ce", "4e", 0, 0, 0.2007], ["Ce", "4e", 0, 0, 0.3972], ["Pa", "2a", 0, 0, 0], ["O", "4d", 0, 0.5, 0.25], ["O", "8g", 0, 0.5, 0.0467], ["O", "8g", 0, 0.5, 0.1497]], "relaxed_in": "r²SCAN", "starting_structure": "a guess, made by putting other elements into another crystal's structure, and relaxing or resizing it with learned potentials"}, "values": {"filled_shells": {"Ce 5d": {"electrons_per_atom": 1.3, "centre_eV": -4.89, "lower_mark_eV": -5.9, "upper_mark_eV": -3.5}, "Ce 4f": {"electrons_per_atom": 0.9, "centre_eV": -2.67, "lower_mark_eV": -4.4, "upper_mark_eV": 0.0}, "Pa 6d": {"electrons_per_atom": 1.5, "centre_eV": -5.78, "lower_mark_eV": -6.5, "upper_mark_eV": -4.2}, "Pa 5f": {"electrons_per_atom": 1.4, "centre_eV": -4.21, "lower_mark_eV": -5.6, "upper_mark_eV": -3.2}, "O 2p": {"electrons_per_atom": 4.6, "centre_eV": -4.14, "lower_mark_eV": -5.8, "upper_mark_eV": -2.8}}, "states_at_the_fermi_level_per_eV_per_atom": 0.6, "mean_states_per_eV_per_atom_in_ranges_from_the_fermi_level": {"−1.5 to 0 eV": 0.044, "−0.3 to 0 eV": 0.22, "0 to 0.3 eV": 1.26, "0 to 1.5 eV": 2.77}, "shares_at_the_fermi_level_percent": {"Ce 4f": 96, "Pa 5f": 1, "O 2p": 1, "Ce 5d": 1}, "states_at_the_fermi_level_per_eV_per_atom_of_its_element": {"Ce 5d": 0.025, "Ce 4f": 2.16, "Pa 6d": 0.016, "Pa 5f": 0.11, "O 2p": 0.011}}, "ground_state": {"method": "r²SCAN", "program": "our DFT code", "energy_above_hull_meV_per_atom": 15, "magnetic_order": "ferromagnetic", "kind_of_order_is_decided_in_this_method": false}, "notes_on_the_results": {"notes": ["Within 1.5 eV of the Fermi level the density of states, per eV and atom and averaged over about 0.1 eV, is highest (4.17) at +0.95 eV. It stays above half of that from +0.28 to +1.23 eV. Unaveraged, it is under 0.002, as in a gap or a very light band, from about −2.43 to −0.18 eV.", "The remaining notes are on the crystal's structure and ground state.", "The crystal lies 15 meV per atom above another structure of this formula, one built by analogy in space group C2/m.", "The magnetic order is undecided, since the lowest states are too close to rank with confidence.", "The ground state's Fermi level lies about 0.2 eV above a gap of about 2.3 eV, with 1 electron between them for every 15 atoms.", "Spin–orbit coupling takes the ground state's density of states at the Fermi level from 0.60 to 0.80 per eV per atom. So large a change may come from a sharp peak, and is then unreliable."]}, "run_times": {"this_property": ["Our DFT code, r²SCAN single point with density of states (15 atoms, 9×9×9 k-mesh, 17×17×17 k-mesh for the density of states, spin-polarised): 6.6 min on 16 vCPUs (Intel Xeon)."]}}